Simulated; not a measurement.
{"property": "local vibrational modes of a defect", "host": "β-Si₃N₄", "formula": "Si3N4", "defect": "Si on a site of N", "symbol": "Si_N", "charge": "-1", "space_group_of_the_host": "P6_3/m", "series": ["Local modes of an atom on a site of N in β-Si₃N₄", "Local modes of Si_N in β-Si₃N₄, by charge", "Local modes of Si_N(-1) across hosts"], "method": "Every value is calculated by DFT, and not measured, in the plane-wave PAW program VASP 6.6.1, and is in the meta-GGA r²SCAN unless it's under another method's name. The cell has 84 sites, on the lattice of r²SCAN in our DFT code, with one mean-value k-point, a cutoff of 500 eV and the PAW files N_GW_new and Si. Its charge has a uniform background, and its forces no correction for that. Each run began with a rough one in PBEsol, from neutral atoms, whose mismatch in charge can set off a BRMIX warning there. The form and spin that it starts from were the lowest at this charge in HSE06, in a search of many sites, shapes and spins in our DFT code, on an earlier build, in which this charge is stable for some Fermi levels. That leaves out states whose carrier spreads into the host's bands. Such a search misses a lower form in about 4% of cases. r²SCAN relaxed that start, and moved the light atom (Si#1) by ±0.02 Å along three axes. The other force constants began as the perfect supercell's in r²SCAN, with guessed springs for new bonds. Those that a local mode needs were then calculated, by further moves along it, until at least 95% of it lay along calculated moves. That analysis is by our own code. To compare methods, the screened hybrid HSE06 and the GGAs PBEsol and RPBE were each set to relax the defect in that cell, and to move one light atom there along its stiffest axis. All keep that one lattice. Each method's own would change its values. There is no dispersion term, spin–orbit coupling, temperature or zero-point expansion of the lattice.", "lab_check": "For modes of heavier atoms, r²SCAN passed a check against 45 measured lines in semiconductors, with none in an oxide. It found no mode for one. Its harmonic values of the rest were 2.0% off on average and 9% at worst, and its changes between defects in one host were 8% off, with the right sign in 269 of the 270 that were over 3%. HSE06 was about 2% off, and PBEsol and RPBE 3 to 4% too low. Over both H and heavier atoms, 45 isotope shifts were 4.6% off. Most of the measured lines were read in abstracts, reviews and tables, and no mode in a gap of the host's bands was among them.", "known_error": "In 95 defects in oxides, nitrides and other crystals with wide gaps, a cell of about twice this size changed local modes by 0.5% on average and 2.6% at most, but for one that relaxed otherwise. A 2×2×2 k-mesh changed those of about 120 defects by 0.2% on average and 3% at most. Harder PAW files at 950 eV changed 115 defects' modes by 0.5% on average and 7% at most. Moving every atom changed three defects' by at most 0.2%. A mode near a band's edge can count as local in one cell and not in another, and one can be missed if it's weakly localised, above all in a gap, or if it lies mostly on a displaced neighbour. Under 1,000 cm⁻¹ HSE06's values, which come from its forces, are now and then rough. ", "definitions": "A local mode here lies outside the perfect crystal's phonon bands (over 1% above their top, or in a gap and 2.5% clear of them), and has at least 30% of its kinetic energy on the light atoms and their neighbours. The defect's other atoms may have modes of their own, which are given apart, and only where they were calculated and lie over 2% above the bands. The point group is that of the atoms within about 3 Å of the defect, to 0.05 Å. Modes that it makes degenerate are given as one, at their mean, since the cell's shape and its k-points can split them, and can lower the point group too. Wavenumbers are harmonic unless they're called anharmonic, and are for each element's commonest isotope. Whether a mode shows in infrared absorption or Raman scattering isn't calculated. A light atom's force constants and own wavenumbers are with every other atom held, along its three principal axes, and aren't lines of a spectrum. Its quartiles are those of the wavenumbers among which its kinetic energy along that axis is shared once all atoms move. Inside the host's bands these are rough, since they rest mostly on the perfect crystal's force constants, and are no sharp lines. A small v is a vacancy.", "structure_in_r²SCAN": {"shape": "One Si lies between the sites, with 3 Si at 2.13 to 2.17 Å. A 3-fold site of N is empty, 1.11 Å from the Si.", "point_group": "C1, but within 0.15 Å of Cs", "atoms_Å": {"Si#1": "0.000 0.000 0.000", "Si#2": "-0.928 -1.912 0.002", "Si#3": "-1.074 1.099 -1.525", "Si#4": "-1.058 1.110 1.535"}, "largest_force_left_eV/Å": 0.005}, "electrons_in_r²SCAN": {"net_spin_μB": 0, "least_gap_within_one_spin_at_the_k_point_eV": 3.9, "energies_of_other_net_spins_above_it_unrelaxed_eV": {"2 μB": 3.42}}, "top_of_the_host's_phonon_bands_in_r²SCAN": "1121 cm⁻¹, from the force constants of a perfect cell of 168 sites. Those lack the long-range field of the longest longitudinal optical waves, which may lie higher, or in a gap. Without that field a gap among the optical bands can also close, and a mode in it then isn't listed.", "local_modes": "In r²SCAN none was found about Si#1, whose motion is shared among the host's own modes, or only weakly localised.", "light_atoms_in_r²SCAN": [{"atom": "Si#1", "neighbours_Å": {"Si#2": 2.125, "Si#3": 2.165, "Si#4": 2.17}, "principal_axes": [{"axis": "-0.03 -1.00 0.00", "force_constant_eV/Å²": 31.2, "own_wavenumber_cm⁻¹": 550, "quartiles_cm⁻¹": [290, 550, 710]}, {"axis": "0.03 0.00 1.00", "force_constant_eV/Å²": 19.4, "own_wavenumber_cm⁻¹": 434, "quartiles_cm⁻¹": [220, 380, 540]}, {"axis": "1.00 -0.03 -0.03", "force_constant_eV/Å²": 12.5, "own_wavenumber_cm⁻¹": 349, "quartiles_cm⁻¹": [200, 230, 370]}]}], "own_wavenumber_of_Si#1_along_its_stiffest_axis": {"by_method_cm⁻¹": {"r²SCAN": 550, "HSE06": 549, "PBEsol": 515, "RPBE": 521}, "methods'_range_as_%_of_their_mean": 6.6}, "bonds_by_method_Å": {"mean from Si#1 to Si#2, Si#3 and Si#4": {"r²SCAN": 2.153, "HSE06": 2.156, "PBEsol": 2.175, "RPBE": 2.172}}, "host_crystal": {"primitive_cell_Å": ["0.0000 0.0000 -2.9061", "3.8027 -6.5865 0.0000", "-7.6055 0.0000 0.0000"], "supercell_matrices": {"84 sites": [[2, 1, 0], [2, -1, -1], [-2, 0, -1]]}}, "run_times": ["r²SCAN relaxation, force constants and local modes, in VASP, in the small cell (84 atoms): 898 s on 16 vCPUs (AMD EPYC).", "HSE06 relaxation and displacements, in VASP, in the small cell (84 atoms): 604 s on 16 vCPUs (AMD EPYC).", "PBEsol relaxation and displacements, in VASP, in the small cell (84 atoms): 262 s on 16 vCPUs (AMD EPYC).", "RPBE relaxation and displacements, in VASP, in the small cell (84 atoms): 199 s on 16 vCPUs (AMD EPYC).", "r²SCAN single point at another spin, in VASP, in the small cell (84 atoms): 82 s on 16 vCPUs (AMD EPYC)."]}